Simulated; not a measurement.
{"series": "Local modes of Li_Zn–v_Se in zinc-blende ZnSe, by charge", "what_changes": "the charge", "about": "These values are gathered from the members' own records, and the series may have further members that aren't given here. A pair of members is compared in the methods that have both. The methods disagree on it if two put it in opposite orders, each by more than any stated margin, and it's otherwise too close to tell if one is within that margin. Signs are counted likewise. A percentage is null where the mean size is within the margin. Agreement between methods doesn't show that they're right.", "quantities": [{"quantity": "the harmonic wavenumber of the highest local vibrational mode of the defect's light atoms and their neighbours, in cm⁻¹", "methods_and_checks": ["Plane-wave PAW DFT in VASP, by finite displacements, in cells of 64 to 224 sites. Each method relaxes the defect itself, on one fixed lattice. A mode counts as local only outside the host's phonon bands, so a defect with none may still vibrate faster than one whose mode lies in a gap between them. Another method's value is for the mode that is highest in r²SCAN, though it may not be that method's own highest. It's r²SCAN's value times their ratio, which may be from a smaller cell or fewer k-points. A small v is a vacancy. For modes of heavier atoms, r²SCAN passed a check against 45 measured lines in semiconductors, with none in an oxide. It found no mode for one. Its harmonic values of the rest were 2.0% off on average and 9% at worst, and its changes between defects in one host were 8% off, with the right sign in 269 of the 270 that were over 3%. HSE06 was about 2% off, and PBEsol and RPBE 3 to 4% too low."], "members": [{"member": "-1", "note": "In r²SCAN it lies 52% above the host's phonon bands. The light atom with the largest share is Li (94%), which is nearest to Se at 2.47 Å and Se at 2.48 Å. Its form may be metastable in r²SCAN.", "r²SCAN": 377.0, "HSE06": 381.0, "PBEsol": 360.0, "RPBE": 360.0}, {"member": "+1", "note": "In r²SCAN it lies 75% above the host's phonon bands. The light atom with the largest share is Li (94%), which is nearest to Se at 2.42 Å and Se at 2.42 Å. Its form may be metastable in r²SCAN.", "r²SCAN": 435.0, "HSE06": 432.0, "PBEsol": 426.0, "RPBE": 437.0}], "agreement": {"margin": 10.0, "all methods": {"on_each_member's_sign": {"agree": 2, "disagree": 0}, "on_each_pair's_order": {"agree": 1, "disagree": 0}}, "HSE06 against r²SCAN": {"on_each_member's_sign": {"agree": 2, "disagree": 0}, "on_each_pair's_order": {"agree": 1, "disagree": 0}, "mean_difference": 0.5, "mean_absolute_difference_as_percent_of_the_mean_size": 0.9, "mean_absolute_difference_in_changes_between_members_as_percent_of_their_mean_size": 12.1}, "PBEsol against r²SCAN": {"on_each_member's_sign": {"agree": 2, "disagree": 0}, "on_each_pair's_order": {"agree": 1, "disagree": 0}, "mean_difference": -13.0, "mean_absolute_difference_as_percent_of_the_mean_size": 3.2, "mean_absolute_difference_in_changes_between_members_as_percent_of_their_mean_size": 13.8}, "RPBE against r²SCAN": {"on_each_member's_sign": {"agree": 2, "disagree": 0}, "on_each_pair's_order": {"agree": 1, "disagree": 0}, "mean_difference": -7.5, "mean_absolute_difference_as_percent_of_the_mean_size": 2.3, "mean_absolute_difference_in_changes_between_members_as_percent_of_their_mean_size": 32.8}}}]}